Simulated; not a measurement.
{"property": "ideal biaxial strength", "host": "Co", "host_structure": "hcp", "load": "biaxial tension in (1 0 -1 0)", "series": ["Ideal strengths of hcp Co", "The ideal strength of hcp crystals in biaxial tension in (1 0 -1 0)"], "definition": "The crystal is stretched equally along x and y, in (1 0 -1 0), as in a strained film. It is free along the normal, and its atoms relax. The stress is the mean of xx and yy. The x axis is along [-1 2 -1 0]. The ideal strength is the first peak of the true stress against the engineering strain, along a path that keeps the cell's periodicity and the symmetry that the load leaves. It is an upper bound for a crystal with no defects, and real ones usually fail far below it.", "method": "PBEsol, r²SCAN and RPBE each relaxed the crystal and followed its own path, in VASP 6.6.1 (a patched build), in a cell of 2 atoms with 17,496 k-points and Methfessel–Paxton smearing of 0.16 eV. All values are from plane waves to 600 eV and the PAW dataset Co_sv_GW. Stresses were corrected for the basis's Pulay stress. An optimiser of ours relaxed whatever the load's symmetry leaves free, until what was left should change the stress by about 1% or 0.02 GPa, though a point, even the peak, can be some 6% high where the crystal is about to give way. The highest point was then nudged, within that symmetry, and relaxed again more tightly. A fall of under 2% or 0.12 GPa isn't counted as a peak. The peak is the highest calculated point, so its strain can be off by half a step, and its stress can be about 2% low. The runs had collinear spin, from a ferromagnetic start. PBEsol's path was tested near its highest stress, and further back if it was unstable there. The test took the phonons by finite displacements (Phonopy), at the 16 wavevectors of a supercell of 32 atoms with 216 k-points, and long waves in every direction from the elastic constants under that stress. It misses instabilities at other wavevectors, and any that has healed by that strain. Wavevectors are in the conventional cell's reciprocal vectors. There is no spin–orbit coupling, zero-point motion or temperature.", "known_errors": "Values of this sort haven't been checked against measurements. In a sample of cases, a finer k-mesh with less smearing moved most peaks by under 1%, but several metals' by up to 7%. Where a curve pauses, the mesh can also decide whether that pause counts as the first peak, and so change the value severalfold. Single points in a second code, our DFT code, on the same structures gave most peak stresses within 2%, and all over 1 GPa within 6%. A metal's first slope is less certain than its peak. r²SCAN overstates ferromagnetic metals' moments, so PBEsol is the main method here.", "doubts": ["r²SCAN wrongly puts hcp Co 33 meV an atom above fcc, and in it the basal planes gain about 4 meV an atom by pairing up, even with no load. Where the load's symmetry allows, its path falls into that form, so an early peak of its own is probably the functional's fault.", "Some of these results are doubtful; see the notes after them."], "peak_stress_GPa": {"PBEsol": 25.2, "r2SCAN": 5.68, "RPBE": 17.2}, "agreement": "The methods span 19.5 GPa, or 122% of their mean size.", "strain_at_the_peak_percent": {"PBEsol": 12.0, "r2SCAN": 2.2, "RPBE": 8.5}, "how_the_path_ends": {"PBEsol and RPBE": "The stress passes through a smooth peak.", "r2SCAN": "The stress falls steeply or the crystal gives way between the peak and a strain of 2.5%."}, "earlier_instability": "In PBEsol the path becomes unstable at about 6.8% strain and 21.1 GPa, which is 84% of its highest stress, by a soft phonon at q = (0.5, 0, 0). Beyond that the crystal would leave this path. It may fail there, or turn into a less symmetric form that carries more, which wasn't followed.", "peak_stress_over_modulus_under_this_load_PBEsol": 0.056, "unstrained_crystal": {"space_group": "P6_3/mmc (194)", "conventional_cell_to_which_the_indices_refer": {"PBEsol": {"a_ang": 2.457, "c_ang": 3.969, "gamma": 120.0}, "r2SCAN": {"a_ang": 2.469, "c_ang": 4.014, "gamma": 120.0}, "RPBE": {"a_ang": 2.516, "c_ang": 4.071, "gamma": 120.0}}, "modulus_under_this_load_from_the_elastic_constants_PBEsol_GPa": 451, "the_same_from_a_parabola_through_the_path's_first_three_points_PBEsol_GPa": 445, "structure_PBEsol": {"cell_ang": [[-1.229, 0.0, 2.128], [2.457, 0.0, 0.0], [0.0, 3.969, 0.0]], "atoms_ang": ["Co 1.229 0.992 0.709", "Co 0.000 2.977 1.419"]}}, "path_PBEsol": {"columns": ["strain_percent", "stress_GPa", "energy_meV_per_atom", "volume_change_percent", "strain_along_z_percent", "the_Co–Co_bond_that_stretches_most_ang", "moment_muB_per_cell"], "rows": ["0.0 | -0.06 | 0.0 | 0.0 | 0.0 | 2.457 | 3.14", "0.8 | 3.38 | 1.9 | 1.0 | -0.6 | 2.477 | 3.16", "2.0 | 8.05 | 11.0 | 2.5 | -1.5 | 2.506 | 3.19", "4.0 | 14.5 | 40.9 | 5.0 | -2.9 | 2.556 | 3.25", "6.0 | 19.7 | 86.4 | 7.6 | -4.3 | 2.605 | 3.31", "8.0 | 23.4 | 143.6 | 10.0 | -5.7 | 2.654 | 3.37", "10.0 | 24.8 | 207.5 | 12.2 | -7.3 | 2.703 | 3.45", "11.4 | 25.2 | 255.0 | 13.5 | -8.6 | 2.738 | 3.51", "12.0 | 25.2 | 273.7 | 14.0 | -9.1 | 2.752 | 3.54", "13.0 | 24.7 | 306.6 | 14.7 | -10.2 | 2.777 | 3.6", "14.0 | 25.7 | 339.7 | 15.9 | -10.8 | 2.801 | 3.62"]}, "tests_of_stability_PBEsol": {"columns": ["strain_percent", "lowest_phonon", "stiffness_of_the_softest_long_wave_GPa"], "rows": ["6.0 | 1.90 THz at q = (0.5, 0, 0) | 40.2", "8.0 | 2.34i THz at q = (0.5, 0, 0) | 14.6", "10.0 | 3.80i THz at q = (0.5, 0, 0) | -10.8"]}, "path_r2SCAN_strain_percent_and_stress_GPa": "0.0 -0.01; 0.8 2.33; 1.4 4.02; 1.7 4.75; 2.0 5.43; 2.2 5.68", "path_RPBE_strain_percent_and_stress_GPa": "0.0 0.01; 0.8 2.67; 2.0 6.22; 4.0 11.3; 6.0 15.2; 8.0 17.0; 8.5 17.2; 9.0 17.0; 9.2 15.0; 9.5 15.4; 10.0 16.0", "at_the_highest_stress_PBEsol": {"space_group": "Cmcm (63)", "stresses_xx_yy_zz_yz_xz_xy_GPa_tension_positive": [16.9, 33.5, -0.01, 0.0, 0.0, 0.0], "bonds_in_the_cell_with_their_lengths_unstrained_and_here_ang": ["2 Co–Co: 2.44 to 2.73", "2 Co–Co: 2.46 to 2.75", "4 Co–Co: 2.44 to 2.64", "4 Co–Co: 2.46 to 2.37"], "structure": {"cell_ang": [[-1.376, 0.0, 1.934], [2.752, 0.0, 0.0], [0.0, 4.445, 0.0]], "atoms_ang": ["Co 1.376 1.111 0.791", "Co 0.000 3.334 1.144"]}}, "notes_on_the_results": {"doubts": ["The functionals peak at very different strains, so they may not fail in the same way."]}, "run_times": ["PBEsol relaxation of the crystal, in VASP (2 atoms): 621 s on 16 vCPUs (AMD EPYC).", "PBEsol relaxations along the path, in VASP, 7 runs (2 atoms): 1,571 to 2,854 s each on 16 vCPUs (AMD EPYC, Intel Xeon).", "PBEsol phonons and stiffness of the unstrained crystal, in VASP (36 atoms): 15,939 s on 32 vCPUs (Intel Xeon).", "PBEsol phonons and stiffness of the strained crystal, in VASP, 3 runs (32 atoms): 18,211 to 25,427 s each on 32 vCPUs (AMD EPYC).", "r²SCAN relaxation of the crystal, in VASP (2 atoms): 538 s on 16 vCPUs (AMD EPYC).", "r²SCAN relaxations along the path, in VASP, 8 runs (2 atoms): 1,342 to 4,517 s each on 16 vCPUs (AMD EPYC, Intel Xeon).", "RPBE relaxation of the crystal, in VASP (2 atoms): 219 s on 16 vCPUs (AMD EPYC).", "RPBE relaxations along the path, in VASP, 9 runs (2 atoms): 1,527 to 2,670 s each on 16 vCPUs (AMD EPYC, Intel Xeon)."]}